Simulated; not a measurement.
{"formula": "Gd2SnAt2", "space_group": "P-3m1", "property": "magnetic ground state among collinear orders", "method": {"name": "r²SCAN+rVV10", "program": "dft", "known_error": "On compounds whose moments are Gd's in our tests, it told rightly whether a magnet has a net moment or is an antiferromagnet in 74 of 88, and gave a net moment to 14 of the 68 antiferromagnets."}, "notes": ["The moments are spins alone, and a site's is that within a sphere whose radius is about 0.4 of its atom's shortest bond.", "The values with spin–orbit coupling rest on a further run, with no atom moved and the spins started along c. All the others leave it out.", "Nearly all the compounds of At from which the hull is built are copies of like elements' compounds, so a missing competing phase is likelier than usual.", "Spin–orbit coupling, left out unless a result names it, is strong in At. In our r²SCAN tests it raised four astatides' formation energies by 0.2 eV per At atom, lowered KAtF₄'s by as much, and narrowed the astatides' gaps by up to 0.9 eV.", "With spin–orbit coupling a gap in r²SCAN+rVV10 is usually too narrow, so it needn't be nearer the real one than the gap without."], "caution": "Some of these results are doubtful; see the notes after them.", "structure": {"cell": {"a": 4.437, "c": 10.978}, "sites": [["Gd", "2d", "1/3", "2/3", 0.1544], ["Sn", "1a", 0, 0, 0], ["At", "2d", "1/3", "2/3", 0.6587]], "relaxed_in": "r²SCAN+rVV10", "starting_structure": "a guess, made by putting other elements into another crystal's structure, with its cell estimated from like compounds, by learned potentials and a fit to DFT's volumes"}, "values": {"magnetic_order": "antiferromagnetic", "kind_of_order_is_decided_in_this_method": true, "net_moment_μB_per_formula_unit": 0.0, "site_moments_μB": {"Gd": [7.1, -7.1]}, "with_spin_orbit": {"sizes_of_spin_moments_μB": {"Gd": 7.07}}, "without_it_on_the_same_k_points": {"sizes_of_spin_moments_μB": {"Gd": 7.1}}, "list_of_orders": [{"order": "spins opposed in all of the Gd–Gd pairs at 4.25 Å and none at 8.01 Å", "energy_meV_per_magnetic_atom": -17.5}, {"order": "the ground state's order (spins opposed in 1/3 of the Gd–Gd pairs at 4.25 Å and 1/3 at 8.01 Å)", "energy_meV_per_magnetic_atom": -17.4}, {"order": "spins opposed in 1/3 of the Gd–Gd pairs at 4.25 Å and 2/3 at 8.01 Å", "energy_meV_per_magnetic_atom": -17.4}, {"order": "spins opposed in all of the Gd–Gd pairs at 4.25 Å and all at 8.01 Å", "energy_meV_per_magnetic_atom": -17.3}, {"order": "parallel spins", "energy_meV_per_magnetic_atom": 0}]}, "ground_state": {"method": "r²SCAN+rVV10", "program": "dft", "energy_above_hull_meV_per_atom": 0}, "notes_on_the_results": {"notes": ["By their coarse meshes of k-points, the list's energies can be several meV off.", "Spins are opposed in 1/3 of the Gd–Gd pairs at 4.25 Å and in 2/3 at 4.44 Å. The spins form (100) layers 1.3 to 2.6 Å apart, two up and two down.", "This is the lowest state found from eight collinear starts. The list's distances and energies, per Gd, are from rougher runs with fewer k-points, on the structure relaxed from parallel spins. With the two compared states relaxed and with the full k-points, this state lies 17.4 meV per Gd below parallel spins. The order that is lowest in the list has no final run to set against this one, so the pattern of the opposed spins is in doubt. The list leaves out further states, from −8.5 up.", "In r²SCAN+rVV10, a gap as narrow as this crystal's is often half the real one, or less."]}}